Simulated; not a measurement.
{"formula": "La5Zr3N8", "space_group": "R-3m", "property": "Bader charges", "method": {"name": "r²SCAN, with Bader's analysis of the density", "program": "our DFT code", "known_error": "In our tests on over 100 crystals, our DFT code's and VASP's mean charges of an element differed by 0.01 e in the median, and by about 0.3 e at most, in perchlorates, where our DFT code's match a calculation with all the electrons."}, "notes": ["Sites are numbered by element in the order of the structure's list, and are given only where an element's atoms differ by 0.05 e or more.", "A Bader charge is not an oxidation state: in a salt it's usually smaller, and in an alloy it also counts how the atoms share the space.", "Our own script averages the atoms' charges, and gives any maximum of the density on a bond between two like atoms of a non-metal or metalloid to those atoms.", "Electrons between the atoms, as in an electride, count as an atom's unless the density has a maximum there."], "structure": {"cell": {"a": 6.989, "c": 17.656}, "sites": [["La", "3a", 0, 0, 0], ["La", "3b", 0, 0, 0.5], ["La", "9d", 0.5, 0, 0.5], ["Zr", "9e", 0.5, 0, 0], ["N", "6c", 0, 0, 0.2621], ["N", "18h", 0.1547, 0.8453, 0.5953]], "relaxed_in": "r²SCAN", "starting_structure": "a guess, made by putting other elements into a known structure and scaling its cell"}, "values": {"mean_charges_e": {"La": 1.61, "Zr": 2.2, "N": -1.83}, "charges_of_unlike_sites_e": {"La1": 1.71, "La2": 1.69, "La3": 1.56}, "mean_basin_volumes_Å3": {"La": 19.1, "Zr": 12.1, "N": 14.6}}, "ground_state": {"method": "r²SCAN", "program": "our DFT code", "energy_above_hull_meV_per_atom": 55, "magnetic_order": "none"}, "run_times": {"this_property": ["Our DFT code, r²SCAN single point with Bader charges (16 atoms, 7×7×7 k-mesh): 27 s on 4 vCPUs (AMD EPYC)."]}}